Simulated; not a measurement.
{"material": "P4/nmm SrHBr(001) on R-3m KTbS₂(10-14)", "family": "junctions of semiconductors and insulators", "design": {"substrate": "KTbS2", "film": "SrHBr", "fit": 1}, "method": "One abrupt interface between two stoichiometric slabs in vacuum, at 0 K, with the film strained to the substrate. Indices are on the axes of each space group's standard setting. Each crystal was relaxed beforehand in r²SCAN+rVV10 in VASP. The learned potential PET-MAD ranked its faces and endings, and with D3 chose the arrangement, and but for magnetic metals and some other magnets set the film's thinning and inner displacements and each slab's far face, which DFT holds as they are. r²SCAN+rVV10 in our DFT code (PAW, 480 eV, dipole correction) relaxed up to 6 Å on each side of the interface, and the same atoms of each slab alone, for up to three pairs of endings. The values are those of the pair with the highest work of separation less the cost of its two cuts, which is the potential's less what the bare slabs gain in DFT. Band edges are those of the unstrained bulk crystals in HSE06, plus any spin–orbit shift from r²SCAN in VASP, lined up by the atoms' potentials in each slab's middle, and followed to the interface along any field there.", "check_against_measurements": {"summary": "The valence offsets were compared with published measurements on 103 pairs, whatever face was measured, and the conduction offsets on 40, many of them derived from measured gaps. They were 0.91 and 0.93 eV off (root mean square). Half of the valence offsets were within 0.38 eV, but 19 missed by over 1 eV, and the worst by 3.9 eV. Sorted afterwards, those with a face that is said to be made neutral by a partly filled plane, or with a warning of a field, did no better than predicting no change, and those with a gap of over 6 eV were about 1.2 eV off. The work and the dipole are unchecked. About a fifth of the library was added after this comparison: most of its magnets, ordered alloys and semimetals, every crystal of over 24 atoms, and those with Pr, Nd or a noble gas.", "properties": {"valence offset": {"bar": "missed, with a mean error in a change of 0.92 eV, against a bar of 0.35 and 1.76 for predicting no change", "least_change_taken_as_resolved": "0.95 eV"}, "conduction offset": {"bar": "missed, with a mean error in a change of 0.70 eV, against a bar of 0.35 and 1.42 for predicting no change", "least_change_taken_as_resolved": "0.95 eV"}}}, "known_limit": "Where our DFT code holds a lanthanide's 4f shell in the core, it uses pslibrary's PAW files with an added f projector. That projector was set by agreement with VASP, so a repeat in VASP isn't wholly independent.", "warnings": ["The 4f electrons of Tb are held in the core, as for a trivalent atom, by pslibrary's PAW files with an added f projector that was set by agreement with VASP.", "Nothing tests how far the two crystals would react in time, or whether this interface could be grown. Other faces, endings or oxygen contents can give very different values."], "substrate": {"formula": "KTbS2", "space_group": "R-3m", "lattice_lengths_A": [4.038, 4.038, 21.829], "face": "(10-14)", "cells_in_the_ending": 1, "outer_planes_before_relaxing": "KTbS, S at 0.4 Å, KTbS at 3.1 Å", "on_the_relaxed_bare_face": "each element's outermost atom lies at a depth of 0.0 Å for K, 0.0 Å for S and 0.4 Å for Tb", "hse06_gap_eV": 3.14, "r2scan_rvv10_gap_without_spin_orbit_coupling_eV": 2.6, "spin_orbit_coupling_included": true, "bare_ionisation_energy_eV": 5.38, "bare_electron_affinity_eV": 2.24}, "film": {"formula": "SrHBr", "space_group": "P4/nmm", "lattice_lengths_A": [4.213, 4.213, 7.243], "face": "(001)", "cells_in_the_ending": 1, "outer_planes_before_relaxing": "Br, Sr at 1.2 Å, H₂ at 2.5 Å", "on_the_relaxed_bare_face": "each element's outermost atom lies at a depth of 0.0 Å for Br, 1.3 Å for Sr and 2.6 Å for H", "note": "The lattice lengths are the unstrained crystal's, and the bare levels the strained film's.", "hse06_gap_eV": 4.78, "r2scan_rvv10_gap_without_spin_orbit_coupling_eV": 4.16, "spin_orbit_coupling_included": true, "bare_ionisation_energy_eV": 7.02, "bare_electron_affinity_eV": 2.24}, "fit": "2 cells of SrHBr(001) on 1 of KTbS₂(10-14), with [100] along [1-210], in 34.9 Å² and 64 atoms; the film is strained by +2.6% and −4.2% in the plane and +1.2% along its normal", "values": {"valence_offset_eV": -0.81, "conduction_offset_eV": 0.82, "work_of_separation_J_per_m2": 0.5, "shortest_distance_across_A": 2.96, "interface_dipole_eV": 0.83, "alignment": "straddling (type I), with the lower conduction edge in KTbS₂ and the higher valence edge in KTbS₂"}, "standard_errors": {}, "definitions": {"valence_offset_eV": "The film's valence edge less the substrate's.", "conduction_offset_eV": "The film's conduction edge less the substrate's.", "work_of_separation_J_per_m2": "The energy to part the interface into two relaxed slabs, with the film still strained.", "shortest_distance_across_A": "The shortest distance between an atom of the substrate and one of the film.", "interface_dipole_eV": "How far joining raises the film's levels against the substrate's, from where a common vacuum level puts them."}, "search": ["the learned potential PET-MAD, with D3's dispersion, relaxed 32 placings, and has a work of separation of 0.50 J/m² for this one", "KTbS₂ ends, before relaxing and in one cell of its face, in KTbS, S at 0.4 Å, KTbS at 3.1 Å", "SrHBr ends, before relaxing and in one cell of its face, in Br, Sr at 1.2 Å, H₂ at 2.5 Å", "the potential has no spin, and was given Y in place of Tb"], "other_endings": [], "bonding": "shortest distance across 2.96 Å (Br–Tb, the film's atom first); contacts within 1.17 times their covalent radii and 0.7 Å of both atoms' shortest: Br–Tb 2.9 per nm² at 2.96 Å, Br–K 2.9 per nm² at 3.04 Å, Sr–S 2.9 per nm² at 3.42 Å", "structure": {"cell_A": [[4.038, 0.0, 0.0], [0.0, 8.642, 0.0], [0.0, 0.0, 53.76]], "symbols": "S K Tb S S K Tb S S K Tb S S K Tb S S K Tb S S K Tb S S K Tb S Br Sr H H Sr Br Br Sr H H Sr Br Br Sr H H Sr Br Br Sr H H Sr Br Br Sr H H Sr Br Br Sr H H Sr Br", "substrate_atoms": 28, "positions_from_the_learned_potential_A": [[2.02, 8.43, 6.66], [0.01, 5.93, 6.67], [4.04, 1.52, 7.04], [2.02, 3.44, 7.01], [0.0, 1.64, 9.68], [2.02, 7.82, 9.76], [2.02, 3.56, 9.76], [4.04, 5.41, 9.94], [2.02, 3.53, 12.53], [0.0, 1.09, 12.71], [0.0, 5.42, 12.71], [2.02, 7.3, 12.89], [4.04, 5.42, 15.48], [2.02, 2.98, 15.65], [2.02, 7.3, 15.65], [0.0, 0.54, 15.83], [2.02, 7.31, 18.42], [0.0, 4.87, 18.6], [0.0, 0.55, 18.6], [2.02, 2.43, 18.78], [4.04, 0.55, 21.34], [2.02, 6.75, 21.57], [2.02, 2.42, 21.54], [4.04, 4.32, 21.69], [2.02, 2.43, 24.28], [0.01, 8.6, 24.37], [4.04, 4.33, 24.39], [2.02, 6.1, 24.88], [2.0, 6.22, 47.1], [4.02, 4.06, 45.81], [4.03, 6.22, 44.46], [2.0, 4.06, 44.45], [2.0, 6.22, 43.08], [4.03, 4.06, 41.89], [2.01, 6.22, 39.68], [4.03, 4.06, 38.5], [4.03, 6.22, 37.12], [2.01, 4.06, 37.12], [2.01, 6.22, 35.74], [4.03, 4.06, 34.56], [2.01, 6.22, 32.35], [4.03, 4.1, 31.17], [4.03, 6.2, 29.7], [2.01, 4.09, 29.8], [2.01, 6.22, 28.23], [4.03, 3.92, 27.33], [2.0, 1.9, 47.1], [4.02, 8.38, 45.81], [4.03, 1.9, 44.46], [2.0, 8.38, 44.45], [2.0, 1.9, 43.08], [4.03, 8.38, 41.89], [2.01, 1.9, 39.68], [4.03, 8.38, 38.5], [4.03, 1.9, 37.12], [2.01, 8.38, 37.12], [2.01, 1.9, 35.74], [4.03, 8.38, 34.56], [2.01, 1.9, 32.35], [4.03, 8.35, 31.15], [4.03, 1.92, 29.91], [2.01, 8.36, 29.83], [2.01, 1.9, 28.61], [4.03, 8.5, 27.42]], "relaxed_positions_A": [[2.02, 8.43, 6.66], [0.01, 5.93, 6.67], [4.04, 1.52, 7.04], [2.02, 3.44, 7.01], [0.0, 1.64, 9.68], [2.02, 7.82, 9.76], [2.02, 3.56, 9.76], [4.04, 5.41, 9.94], [2.02, 3.53, 12.53], [0.0, 1.09, 12.71], [0.0, 5.42, 12.71], [2.02, 7.3, 12.89], [4.04, 5.42, 15.48], [2.02, 2.98, 15.65], [2.02, 7.3, 15.65], [0.0, 0.54, 15.83], [2.02, 7.31, 18.42], [0.0, 4.87, 18.6], [0.0, 0.55, 18.6], [2.02, 2.43, 18.78], [4.04, 0.55, 21.36], [2.02, 6.76, 21.58], [2.02, 2.42, 21.55], [4.04, 4.33, 21.7], [2.02, 2.43, 24.3], [-0.0, 8.61, 24.4], [4.04, 4.34, 24.4], [2.02, 6.12, 24.87], [2.01, 6.22, 47.13], [4.03, 4.06, 45.84], [4.03, 6.22, 44.49], [2.0, 4.06, 44.48], [2.0, 6.22, 43.11], [4.03, 4.06, 41.92], [2.01, 6.22, 39.71], [4.03, 4.06, 38.53], [4.03, 6.22, 37.15], [2.01, 4.06, 37.15], [2.01, 6.22, 35.77], [4.03, 4.06, 34.59], [2.01, 6.22, 32.38], [4.03, 4.09, 31.21], [4.03, 6.19, 29.74], [2.01, 4.09, 29.82], [2.01, 6.22, 28.28], [4.03, 3.93, 27.33], [2.01, 1.9, 47.13], [4.03, 8.38, 45.84], [4.03, 1.9, 44.49], [2.0, 8.38, 44.48], [2.0, 1.9, 43.11], [4.03, 8.38, 41.92], [2.01, 1.9, 39.71], [4.03, 8.38, 38.53], [4.03, 1.9, 37.15], [2.01, 8.38, 37.15], [2.01, 1.9, 35.77], [4.03, 8.38, 34.59], [2.01, 1.9, 32.38], [4.03, 8.35, 31.19], [4.03, 1.92, 29.92], [2.01, 8.35, 29.86], [2.01, 1.89, 28.61], [4.03, 8.49, 27.44]], "largest_force_eV_per_A": 0.05}, "run_times": ["structure search with the learned potential PET-MAD and D3 (64 atoms): 112 s on 16 vCPUs (AMD EPYC).", "r²SCAN+rVV10 potentials and edges of a bulk crystal in our DFT code, 2 runs (4 to 6 atoms): 4 s each on 16 vCPUs (AMD EPYC).", "HSE06 band edges of a bulk crystal in our DFT code (4 atoms): 38 s on 16 vCPUs (Intel Xeon).", "HSE06 band edges of a bulk crystal in our DFT code (6 atoms): 7 s on 16 vCPUs (AMD EPYC).", "r²SCAN+rVV10 relaxation of a slab in our DFT code, 3 runs (28 to 64 atoms): 16 to 85 s each on 16 vCPUs (AMD EPYC, Intel Xeon).", "r²SCAN+rVV10 single point of a slab in our DFT code, 3 runs (28 to 64 atoms): 17 to 72 s each on 16 vCPUs (AMD EPYC)."]}